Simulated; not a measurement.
{"material": "P6₃/mmc Ti₂GaC(0001) on P6₃/mmc K₃Bi(0001)", "family": "metals on semiconductors and insulators", "design": {"substrate": "K3Bi", "film": "Ti2GaC", "fit": 1}, "method": "One abrupt interface between two stoichiometric slabs in vacuum, at 0 K, with the film strained to the substrate. Indices are on the axes of each space group's standard setting. Each crystal was relaxed beforehand in r²SCAN+rVV10 in VASP. The learned potential PET-MAD ranked its faces and endings, and with D3 chose the arrangement, and but for magnetic metals and some other magnets set the film's thinning and inner displacements and each slab's far face, which DFT holds as they are. r²SCAN+rVV10 in our DFT code (PAW, 480 eV, dipole correction) relaxed up to 6 Å on each side of the interface, and the same atoms of each slab alone, for up to three pairs of endings. The values are those of the pair with the highest work of separation less the cost of its two cuts, which is the potential's less what the bare slabs gain in DFT. Band edges are those of the unstrained bulk crystals in HSE06, plus any spin–orbit shift, lined up by the atoms' potentials in each slab's middle, and followed to the interface along any field there. The spin–orbit shifts of K₃Bi are HSE06's own, on that build. They're how far the whole zone's edges move, against the mean potential, when the coupling is turned on.", "check_against_measurements": {"summary": "The barriers were compared with published measurements on 249 pairs, whatever face was measured and with a pair's two barriers related by its measured gap, and were 0.45 eV off for electrons and 0.53 for holes (root mean square), with the largest misses on wide gaps. Their differences between two substrates under one metal beat predicting none, though for electrons only narrowly without the gaps of over 5 eV, but those between two metals on one substrate didn't: they were 0.44 eV off against 0.38, though 70% of those measured at 0.2 eV or more had the right sign. The works were compared with those of 62 pairs, mostly from liquid drops on ceramics or glass and then raised by 28% (the median by which the solid metals' calculated surface energies exceed their liquids' measured surface tensions), and were 0.76 J/m² too high on average, most of all on nitrides, SiC and diamond, and their differences were worse than predicting none (1.04 against 0.54 J/m²). The dipole is unchecked. Where two metals' barriers were calculated to differ by 0.65 eV or more, the measured difference was typically a third of that, so a ranking of metals is the calculation's, and may not hold in real contacts. The 25 electron barriers that were calculated at 0.6 eV or less, with 1.5 eV or more for holes, were 0.5 eV too low on average. About a fifth of the library was added after this comparison: most of its magnets, ordered alloys and semimetals, every crystal of over 24 atoms, and those with Pr, Nd or a noble gas. Eleven electron barriers with those metals, seven of them Cr's, were then 0.77 eV off, or 0.43 without Cr on BN, which was 2.2 eV too low. Three more were stopped unfinished.", "properties": {"electron barrier": {"bar": "missed, with an error in a change of substrate of 0.63 eV, against a bar of 0.40 and 1.31 for predicting no change", "least_change_taken_as_resolved": "0.65 eV"}, "hole barrier": {"bar": "missed, with an error in a change of substrate of 0.80 eV, against a bar of 0.40 and 1.71 for predicting no change", "least_change_taken_as_resolved": "0.8 eV"}}, "failed": {"a barrier's change between two metals on one substrate": "an error of 0.44 eV, against a bar of 0.40 and 0.38 for predicting no change", "work of separation": "an error in a change of 1.04 J/m², against a bar of 0.45 and 0.54 for predicting no change"}}, "known_limit": "Against measurements of liquid metals on crystals with a gap, this method's works of separation did worse than predicting no change. They are those of ideal, clean faces, and can be many times the measured ones, above all on diamond, SiC and nitrides.", "warnings": ["Nothing tests how far the two crystals would react in time, or whether this interface could be grown. Other faces, endings or oxygen contents can give very different values."], "caution": "Some of these results are doubtful; see the notes after them.", "substrate": {"formula": "K3Bi", "space_group": "P6_3/mmc", "lattice_lengths_A": [6.129, 6.129, 10.856], "face": "(0001)", "cells_in_the_ending": 1, "outer_planes_before_relaxing": "K, KBi at 1.8 Å", "on_the_relaxed_bare_face": "each element's outermost atom lies at a depth of 0.0 Å for K and 1.8 Å for Bi", "hse06_gap_eV": 0.06, "r2scan_rvv10_gap_without_spin_orbit_coupling_eV": 0.44, "spin_orbit_coupling_included": true, "bare_ionisation_energy_eV": 2.25, "bare_electron_affinity_eV": 2.18}, "film": {"formula": "Ti2GaC", "space_group": "P6_3/mmc", "lattice_lengths_A": [3.064, 3.064, 13.316], "face": "(0001)", "cells_in_the_ending": 1, "outer_planes_before_relaxing": "Ga, Ti at 2.2 Å", "on_the_relaxed_bare_face": "each element's outermost atom lies at a depth of 0.0 Å for Ga, 2.2 Å for Ti and 3.3 Å for C", "note": "The lattice lengths are the unstrained crystal's, and the bare levels the strained film's.", "bare_work_function_eV": 4.58}, "fit": "4 cells of Ti₂GaC(0001) on 1 of K₃Bi(0001), with [2-1-10] along [11-20], in 32.5 Å² and 52 atoms; the film is strained by +0.0% and +0.0% in the plane and +0.2% along its normal", "values": {"electron_barrier_eV": -0.22, "hole_barrier_eV": 0.28, "work_of_separation_J_per_m2": 1.01, "shortest_distance_across_A": 2.71, "interface_dipole_eV": 2.61}, "standard_errors": {"electron_barrier_eV": 0.22, "hole_barrier_eV": 0.22, "interface_dipole_eV": 0.22}, "definitions": {"electron_barrier_eV": "The substrate's conduction edge less the Fermi level.", "hole_barrier_eV": "The Fermi level less the substrate's valence edge.", "work_of_separation_J_per_m2": "The energy to part the interface into two relaxed slabs, with the film still strained.", "shortest_distance_across_A": "The shortest distance between an atom of the substrate and one of the film.", "interface_dipole_eV": "How far joining raises the film's levels against the substrate's, from where a common vacuum level puts them.", "standard_errors": "Rough allowances for tied endings, a field in a slab, charge in r²SCAN's bands or a semimetal's gap on the k-mesh. They aren't statistical, and leave out the method's own error."}, "search": ["the learned potential PET-MAD, with D3's dispersion, relaxed 32 placings of 2 pairs of endings, and has a work of separation of 1.05 J/m² for this one", "K₃Bi ends, before relaxing and in one cell of its face, in K, KBi at 1.8 Å", "Ti₂GaC ends, before relaxing and in one cell of its face, in Ga, Ti at 2.2 Å"], "other_endings": [], "bonding": "shortest distance across 2.71 Å (Ga–Bi, the film's atom first); contacts within 1.17 times their covalent radii and 0.7 Å of both atoms' shortest: Ga–Bi 3.1 per nm² at 2.71 Å, Ga–K 27.7 per nm² at 3.56–3.74 Å", "structure": {"cell_A": [[6.129, 0.0, 0.0], [-3.064, 5.308, 0.0], [0.0, 0.0, 51.84]], "symbols": "K K Bi K K K Bi K K K Bi K K K Bi K K K Bi K Ti C Ti Ga Ti C Ti Ga Ti C Ti Ga Ti C Ti Ga Ti C Ti Ga Ti C Ti Ga Ti C Ti Ga Ti C Ti Ga", "substrate_atoms": 20, "positions_from_the_learned_potential_A": [[0.01, 3.54, 6.53], [0.01, 0.0, 8.37], [3.07, 1.77, 8.3], [-0.0, 3.54, 10.18], [3.06, 1.77, 11.98], [0.0, 0.0, 13.8], [-0.0, 3.54, 13.8], [3.06, 1.77, 15.61], [-0.0, 3.54, 17.41], [0.0, 0.0, 19.23], [3.06, 1.77, 19.23], [-0.0, 3.54, 21.04], [3.06, 1.77, 22.84], [0.0, 0.0, 24.65], [-0.0, 3.54, 24.65], [3.06, 1.77, 26.47], [-0.0, 3.55, 28.46], [-3.06, 5.31, 30.96], [3.06, 1.77, 29.87], [0.01, 3.52, 32.49], [-1.52, 2.64, 45.31], [3.07, 3.53, 44.16], [3.07, 1.76, 43.02], [-1.53, 2.64, 40.86], [3.07, 1.76, 38.71], [3.07, 3.52, 37.58], [4.58, 2.63, 36.42], [3.07, 1.76, 32.58], [1.54, 2.64, 45.31], [0.01, 3.53, 44.16], [0.01, 1.76, 43.02], [1.54, 2.64, 40.86], [0.01, 1.76, 38.68], [0.01, 3.53, 37.49], [1.57, 2.63, 36.42], [1.41, 0.8, 34.25], [-3.06, 5.3, 45.31], [4.61, 0.87, 44.16], [1.54, 4.41, 43.02], [-3.06, 5.3, 40.86], [1.54, 4.41, 38.68], [4.6, 0.88, 37.59], [-3.06, 5.3, 36.39], [4.73, 0.81, 34.25], [0.01, 5.3, 45.31], [1.54, 0.87, 44.16], [-1.52, 4.41, 43.02], [0.01, 5.3, 40.86], [-1.52, 4.41, 38.68], [1.55, 0.88, 37.58], [3.07, 0.02, 36.42], [3.08, 3.68, 34.25]], "relaxed_positions_A": [[0.01, 3.54, 6.53], [0.01, 0.0, 8.37], [3.07, 1.77, 8.3], [-0.0, 3.54, 10.18], [3.06, 1.77, 11.98], [0.0, 0.0, 13.8], [0.0, 3.54, 13.8], [3.06, 1.77, 15.61], [0.0, 3.54, 17.41], [0.0, 0.0, 19.23], [3.06, 1.77, 19.23], [0.0, 3.54, 21.04], [3.06, 1.77, 22.84], [0.0, 0.0, 24.65], [0.0, 3.54, 24.65], [3.06, 1.77, 26.47], [0.0, 3.54, 28.4], [-3.06, 5.31, 30.89], [3.07, 1.77, 29.89], [0.01, 3.53, 32.45], [-1.52, 2.65, 45.34], [3.07, 3.53, 44.2], [3.07, 1.76, 43.06], [-1.52, 2.65, 40.9], [3.07, 1.76, 38.72], [3.07, 3.52, 37.59], [4.58, 2.63, 36.41], [3.08, 1.76, 32.6], [1.54, 2.65, 45.34], [0.01, 3.53, 44.2], [0.01, 1.76, 43.06], [1.54, 2.65, 40.9], [0.01, 1.76, 38.69], [0.01, 3.53, 37.5], [1.57, 2.63, 36.41], [1.4, 0.79, 34.26], [-3.06, 5.3, 45.34], [4.61, 0.88, 44.2], [1.54, 4.42, 43.06], [-3.06, 5.3, 40.9], [1.54, 4.41, 38.69], [4.6, 0.88, 37.6], [-3.06, 5.3, 36.42], [4.74, 0.8, 34.26], [0.01, 5.3, 45.34], [1.54, 0.88, 44.2], [-1.52, 4.42, 43.06], [0.01, 5.3, 40.9], [-1.52, 4.41, 38.69], [1.55, 0.88, 37.59], [3.07, 0.02, 36.41], [3.08, 3.69, 34.26]], "largest_force_eV_per_A": 0.016}, "notes_on_the_results": {"warnings": ["Spin–orbit coupling may close or invert K₃Bi's gap, so its edges may be out by a few tenths of an eV.", "The Fermi level has reached r²SCAN's own conduction band, whose carriers hold it back, so the barriers are less sure. The edges are read just behind the relaxed atoms.", "A negative barrier's size isn't reliable, since the edges were corrected after the charge had settled, and the k-mesh misses the band's extremum. It means that there is little or no barrier, and that the other is about the gap.", "The joined cell has rearranged, moving an atom of Ga in Ti₂GaC by 1.7 Å, and another search could end elsewhere.", "The crystals have begun to react or mix, and the values include that. These atoms have lost at least half of their shortest bonds to their own crystal, and are bonded to the other: 1 Ga of Ti₂GaC (from Ga to Bi).", "The comparison with measurements had no search of the whole zone, and took every spin–orbit shift from r²SCAN, so it doesn't test how the edges of K₃Bi are found here."]}, "run_times": ["structure search with the learned potential PET-MAD and D3 (52 atoms): 117 s on 16 vCPUs (AMD EPYC).", "r²SCAN+rVV10 potentials and edges of a bulk crystal in our DFT code (8 atoms): 8 s on 16 vCPUs (AMD EPYC).", "HSE06 band edges of a bulk crystal in our DFT code (8 atoms): 17 s on 16 vCPUs (AMD EPYC).", "r²SCAN+rVV10 relaxation of a slab in our DFT code, 3 runs (20 to 52 atoms): 23 to 169 s each on 16 vCPUs (AMD EPYC).", "r²SCAN+rVV10 single point of a slab in our DFT code, 3 runs (20 to 52 atoms): 27 to 106 s each on 16 vCPUs (AMD EPYC).", "HSE06 band edges of K₃Bi, at listed points and over the zone, in our DFT code (8 atoms): 13 s on 16 vCPUs (Intel Xeon).", "HSE06 band edges of K₃Bi over the zone, without and with spin–orbit coupling, each started from r²SCAN, in our DFT code (8 atoms): 55 s on 16 vCPUs (Intel Xeon)."]}